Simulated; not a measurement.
{"formula": "Ba2Zn2F9", "space_group": "Pnma", "property": "band gap", "method": {"name": "HSE06, without phonons or spin–orbit coupling", "program": "dft", "known_error": "We have no test on such magnets, and in our tests on 44 magnetic insulators of 3d metals HSE06 missed the measured gap by 0.7 eV on average."}, "notes": ["The remaining notes are on the crystal's structure and ground state.", "Without a U, r²SCAN can turn an insulating oxide or halide with moments into a metal.", "r²SCAN can give a metal moments that are too large, or that the real one lacks, and can choose the wrong order."], "caution": "The crystal's structure or ground state is in some doubt; see the notes after the results.", "structure": {"cell": {"a": 17.663, "b": 5.625, "c": 7.405}, "sites": [["Ba", "4c", 0.0373, 0.25, 0.2205], ["Ba", "4c", 0.2817, 0.25, 0.4404], ["Zn", "4c", 0.0848, 0.25, 0.7392], ["Zn", "4c", 0.3708, 0.25, 0.9136], ["F", "4c", 0.1917, 0.25, 0.731], ["F", "4c", 0.2855, 0.25, 0.0722], ["F", "4c", 0.4705, 0.25, 0.7641], ["F", "8d", 0.0756, 0.5013, 0.5525], ["F", "8d", 0.0808, 0.0004, 0.9229], ["F", "8d", 0.1672, 0.501, 0.2588]], "relaxed_in": "r²SCAN", "starting_structure": "a guess, made by putting other elements into another crystal's structure, and relaxing or resizing it with learned potentials"}, "values": {"band_gap_eV": 0.18, "gap_type": "direct", "valence_top_at": "Γ", "conduction_bottom_at": "Γ", "least_direct_gap_eV": 0.18, "sizes_of_the_largest_moments_within_atomic_spheres_μB": {"F": 0.19, "Zn": 0.16}}, "ground_state": {"method": "r²SCAN", "program": "dft", "energy_above_hull_meV_per_atom": 0, "band_gap_eV": 0.0, "magnetic_order": "ferromagnetic", "kind_of_order_is_decided_in_this_method": false}, "notes_on_the_results": {"notes": ["Both edges belong to the minority spin.", "The remaining notes are on the crystal's structure and ground state.", "The magnetic order is undecided, since the lowest states are too close to rank with confidence.", "The ground state's Fermi level lies about 0.2 eV below a gap of about 6.3 eV, with 4 holes between them for every 52 atoms."]}, "run_times": {"this_property": ["HSE06 single point with band energies, 2 runs (52 atoms, 12 k-points, bands at 5 k-points, spin-polarised): 10 to 42 min each on 32 vCPUs."]}}